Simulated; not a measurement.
{"formula": "AgW3O9F", "space_group": "Cc", "property": "effective masses", "method": {"name": "r²SCAN without spin–orbit coupling or phonons, as the bare bands' conductivity masses, averaged over each edge's carriers at 300 K", "program": "The DFT code and BoltzTraP2 26.3.1"}, "notes": ["A carrier's mass is the harmonic mean over directions.", "The distance to the next band is the least at one k-point, among the states within 0.1 eV of the edge.", "Spin–orbit coupling on its heavy atoms can change the masses markedly.", "Coordinates of k are in the reciprocal axes of the conventional cell.", "The remaining notes are on the crystal's structure and ground state.", "r²SCAN puts Cu's and Ag's filled d levels too high, so such a compound's gap is typically 0.8 to 1.5 eV too narrow, and can close.", "With spin–orbit coupling a gap in r²SCAN is usually too narrow, so it needn't be nearer the real one than the gap without."], "caution": "Some of these results are doubtful; see the notes after them.", "values": {"electron_mass_mₑ": 4.3, "electron_masses_by_direction_mₑ": {"at 6° from a": 2.7, "along b": 3.7, "at 6° from the normal to the ab plane": 18}, "electron_density_of_states_mass_mₑ": 8.1, "effective_density_of_conduction_states_at_300_K_per_cm3": 5.8e+20, "conduction_bottom_at": "zone-boundary point k = (0, 1, 0)", "distance_to_the_next_conduction_band_eV": 0.0, "hole_mass_mₑ": 5.1, "hole_masses_by_direction_mₑ": {"at 19° from c": 3.9, "along b": 5.1, "at 19° from the normal to the bc plane": 7.4}, "hole_density_of_states_mass_mₑ": 10, "effective_density_of_valence_states_at_300_K_per_cm3": 8.1e+20, "valence_top_at": "zone-boundary point k = (0, 1, 0)", "distance_to_the_next_valence_band_eV": 0.0}, "structure": {"cell": {"a": 7.431, "b": 12.732, "c": 8.757, "beta": 114.9}, "sites": [["Ag", "4a", 0, 0.1276, 0], ["W", "4a", -0.0014, 0.3717, 0.4805], ["W", "4a", 0.2426, 0.3797, 0.9789], ["W", "4a", 0.2476, 0.1246, 0.4821], ["O", "4a", 0.0186, 0.0859, 0.4951], ["O", "4a", 0.0284, 0.3377, 0.0135], ["O", "4a", 0.141, 0.3752, 0.7563], ["O", "4a", 0.1664, 0.1273, 0.2669], ["O", "4a", 0.2036, 0.4791, 0.5042], ["O", "4a", 0.2046, 0.269, 0.5126], ["O", "4a", 0.3412, 0.2324, 1.0019], ["O", "4a", 0.3505, 0.0178, 0.0125], ["O", "4a", 0.3969, 0.1248, 0.7598], ["F", "4a", 0.4037, 0.3759, 0.2272]], "relaxed_in": "r²SCAN", "starting_structure": "a guess, made by putting other elements into another crystal's structure, and relaxing or resizing it with learned potentials"}, "ground_state": {"method": "r²SCAN", "program": "dft", "energy_above_hull_meV_per_atom": 8, "magnetic_order": "none"}, "notes_on_the_results": {"on_the_method": {"known_error": "We have no test on bands as narrow as its electrons' and holes', whose masses depend strongly on the functional, and whose real carriers often hop as small polarons."}}, "run_times": {"this_property": ["r²SCAN single point with band energies, 5 runs (28 atoms, 3×3×3 k-mesh): from 22 s (bands at 55 k-points) to 1.8 min (bands at 320 k-points) on 16 vCPUs (AMD EPYC), summing to 6.1 min.", "r²SCAN single point with band energies (28 atoms, 3×3×3 k-mesh, bands at 2 k-points): 20 s on 4 vCPUs (AMD EPYC).", "BoltzTraP2, band interpolation and Boltzmann transport (28 atoms, 7 bands, 580 irreducible k-points): 7 s on 4 vCPUs (AMD EPYC).", "Together these used 1.7 vCPU-hours."]}}